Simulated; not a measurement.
{"property": "segregation of a dopant, solute or vacancy to a planar fault", "host": "RhAl", "host_structure": "B2", "fault": "antiphase boundary on (1 1 0), with a shift of 1/2[1 -1 1]", "guest": "Zr on a site of Rh", "series": ["Guests on sites of Rh at the antiphase boundary on (1 1 0), with a shift of 1/2[1 -1 1] in B2 RhAl"], "definition": "A segregation energy is that of the cell with the guest at a site, less that with it at the reference, 11.6 Å from the fault's middle. A negative one means that the fault binds the guest. As the clean fault relaxed, its two sides moved 0.8 Å sideways from the ideal structure's.", "method": "r²SCAN, with plane waves and PAW, in a fixed periodic cell of 132 sites, in which the faults lie 23 Å apart and the guest 8.4 Å from its images. The learned potential PET-MAD, which knows no charge, relaxed 15 starts, with the guest or its neighbours pushed off each site. r²SCAN relaxed every atom, from each ideal site, keeping each start's symmetry. The plane waves faded out smoothly about a cutoff of 450 eV, with Gaussian smearing of 0.2 eV, and energies are taken to zero width. It was relaxed on 3×3×1 k-points, and its energy is on 9×8×2. The DFT code's search for lower electronic states ran on each final structure, on the coarser mesh, and included magnetic ones. PBEsol and RPBE repeated the main sites as single points on r²SCAN's structures, at 360 and 360 eV. The structures were scaled by 0.998 for PBEsol and 1.014 for RPBE, which brings the pure host to that functional's own volume. There is no spin–orbit coupling, and no vibration or temperature. Neighbours are listed out to 3.15 Å, or to 1.22 times the nearest one's distance if that is more.", "known_errors": "These segregation energies haven't been checked against measurements. Wider or longer cells, or denser k-meshes, moved the energies of ten substitutional solutes in nonmagnetic elemental metals by 0.005 eV (5%) on average, and at most by 0.02. Larger cells weren't tried in compounds. A search with three times the starts and no symmetry changed one of 13 cases drawn at random, none of them an interstitial, by over 0.01 eV. That was Ni in TiN, by 0.06, which can leave its site in several directions. A metal's expansion is an estimate, corrected by the finer mesh's stress and a guessed stiffness, and can differ by 0.05 Å from its relaxed structure's.", "segregation_energy_on_the_site_nearest_the_fault's_middle_eV": {"r2SCAN": -1.453, "PBEsol": -1.345, "RPBE": -1.205}, "agreement": "The methods agree on the sign. They span 0.248, or 19% of their mean size.", "sites": [{"height_ang": 1.15, "segregation_energy_eV": {"r2SCAN": -1.453, "PBEsol": -1.345, "RPBE": -1.205}, "r2SCAN": {"without_the_guest": {"neighbours_ang": "2 Al at 2.518, 1 Al at 2.560, 2 Al at 2.568, 2 Al at 2.594, 1 Rh at 2.924, 2 Rh at 2.979, 2 Rh at 2.995, 1 Rh at 3.028", "bader_charge_e": -2.16}, "neighbours_ang": "2 Rh at 2.726, 2 Al at 2.728, 1 Al at 2.750, 4 Al at 2.833, 2 Rh at 2.888, 1 Rh at 2.990, 1 Rh at 3.133", "move_off_the_site_ang": 0.27, "bader_charge_e": 1.22, "segregation_on_the_coarser_mesh_eV": -1.505}}, {"height_ang": 3.26, "segregation_energy_eV": {"r2SCAN": -0.517, "PBEsol": -0.418, "RPBE": -0.399}, "r2SCAN": {"without_the_guest": {"neighbours_ang": "2 Al at 2.539, 4 Al at 2.580, 2 Al at 2.648, 1 Rh at 2.924, 1 Rh at 2.955, 1 Rh at 2.972, 2 Rh at 2.979, 1 Rh at 3.028", "bader_charge_e": -2.08}, "neighbours_ang": "1 Rh at 2.671, 2 Al at 2.747, 2 Al at 2.768, 2 Al at 2.774, 2 Al at 2.808, 1 Rh at 2.838, 1 Rh at 2.916, 1 Rh at 2.930, 1 Rh at 3.050, 1 Rh at 3.070", "move_off_the_site_ang": 0.18, "bader_charge_e": 1.29, "segregation_on_the_coarser_mesh_eV": -0.546}}, {"height_ang": 5.34, "segregation_energy_eV": {"r2SCAN": -0.213}, "r2SCAN": {"without_the_guest": {"neighbours_ang": "2 Al at 2.559, 4 Al at 2.580, 2 Al at 2.621, 1 Rh at 2.955, 2 Rh at 2.971, 3 Rh at 2.978", "bader_charge_e": -2.09}, "neighbours_ang": "2 Al at 2.736, 2 Al at 2.750, 2 Al at 2.756, 2 Al at 2.777, 1 Rh at 2.805, 1 Rh at 2.881, 1 Rh at 2.924, 1 Rh at 2.934, 1 Rh at 3.010, 1 Rh at 3.029", "move_off_the_site_ang": 0.1, "bader_charge_e": 1.23, "segregation_on_the_coarser_mesh_eV": -0.273}}, {"height_ang": 9.54, "segregation_energy_eV": {"r2SCAN": -0.023}, "r2SCAN": {"without_the_guest": {"neighbours_ang": "6 Al at 2.579, 2 Al at 2.587, 3 Rh at 2.974, 3 Rh at 2.979", "bader_charge_e": -2.13}, "neighbours_ang": "4 Al at 2.729, 4 Al at 2.746, 2 Rh at 2.942, 2 Rh at 2.949, 2 Rh at 2.964", "move_off_the_site_ang": 0.01, "bader_charge_e": 1.13, "segregation_on_the_coarser_mesh_eV": -0.019}}, {"height_ang": 11.64, "role": "the reference", "stands_at_eV": 0.0, "r2SCAN": {"without_the_guest": {"neighbours_ang": "8 Al at 2.580, 6 Rh at 2.978", "bader_charge_e": -2.14}, "neighbours_ang": "4 Al at 2.728, 4 Al at 2.744, 2 Rh at 2.945, 4 Rh at 2.959", "move_off_the_site_ang": 0.0, "bader_charge_e": 1.12}}], "relaxation_volume_at_the_reference_from_the_cell's_pressure_r2SCAN_ang3": 12.4, "clean_fault_r2SCAN": {"energy_mJ_per_m2": 744, "expansion_along_the_normal_ang": 0.2, "volume_for_each_site_ang3": 13.33}, "perfect_crystal_r2SCAN": {"space_group": "Pm-3m (221)", "unstrained_cell_to_which_the_indices_refer": {"a_ang": 2.979, "b_ang": 2.979, "c_ang": 2.979, "alpha": 90.0, "beta": 90.0, "gamma": 90.0}, "bulk_modulus_at_fixed_shape_and_sites_GPa": 213}, "structures_r2SCAN": {"about": "The atoms are those nearest the guest, in Å from it, with z along the fault's normal.", "cell_ang": [[0.0, 8.425, 0.0], [-8.936, 0.0, 0.0], [-1.489, 0.828, 23.366]], "at_a_height_of_1.15_ang": ["Zr 0.000 0.000 0.000", "Rh -1.479 -0.794 -2.146", "Al -1.657 -2.161 0.135", "Rh 1.481 -0.798 -2.146", "Al 1.660 -2.161 0.135", "Al -0.003 1.423 -2.353", "Al -1.547 0.091 2.370", "Al -1.554 2.364 0.139", "Al 1.550 0.091 2.370", "Al 1.558 2.363 0.140", "Rh -2.874 0.144 0.235", "Rh 2.875 0.144 0.233", "Rh 0.002 -1.967 2.252", "Rh 0.001 2.152 2.277", "Al -0.002 -2.898 -2.087", "Al 2.962 1.293 -2.093", "Al -2.965 1.294 -2.094", "Rh 0.001 -4.054 0.218", "Rh -2.990 -2.024 2.332", "Rh 2.993 -2.024 2.331", "Al 0.000 -0.769 -4.236", "Rh 1.496 3.417 -2.202", "Rh -1.498 3.419 -2.205", "Rh -2.987 2.178 2.322", "Rh 2.991 2.179 2.321", "Rh 0.002 0.071 4.414", "Al 3.016 -2.941 -2.125", "Al -3.019 -2.940 -2.125", "Rh 1.512 1.336 -4.320", "Rh -1.516 1.335 -4.321"], "at_the_reference": ["Zr 0.000 0.000 0.000", "Al -1.577 2.226 0.000", "Al -1.577 -2.226 0.000", "Al 1.577 2.226 0.000", "Al 1.577 -2.226 0.000", "Al -1.577 0.000 2.245", "Al 1.577 0.000 -2.245", "Al -1.576 -0.001 -2.246", "Al 1.576 0.001 2.246", "Rh 2.945 0.000 0.000", "Rh -2.945 0.000 0.000", "Rh 0.002 2.087 -2.097", "Rh -0.002 -2.087 2.097", "Rh 0.001 -2.089 -2.096", "Rh -0.001 2.089 2.096", "Rh 0.000 4.213 0.000", "Rh 2.990 2.113 2.126", "Rh -2.989 2.112 -2.126", "Rh 2.989 -2.112 2.126", "Rh -2.990 -2.113 -2.126", "Rh -2.991 2.113 2.127", "Rh -2.992 -2.112 2.127", "Rh 2.992 2.112 -2.127", "Rh 2.991 -2.113 -2.127", "Rh 0.001 0.000 -4.238", "Rh -0.001 0.000 4.238"]}, "run_times": ["r²SCAN relaxation of the perfect crystal, in the DFT code (2 atoms): 13 s on 8 vCPUs (AMD EPYC).", "a search of a boundary's structures on the learned potential PET-MAD (22 atoms): 45 s on 16 vCPUs (AMD EPYC).", "r²SCAN relaxation of a fault, with single points of it and of the perfect crystal, in the DFT code (22 atoms): 514 s on 16 vCPUs (AMD EPYC).", "a search of a guest's sites and forms on the learned potential PET-MAD (132 atoms): 62 s on 16 vCPUs (AMD EPYC).", "r²SCAN runs of the wide cell without a guest, in the DFT code, 2 runs (132 atoms): 211 to 329 s each on 16 vCPUs (AMD EPYC).", "r²SCAN relaxation and single point of a guest at one site, in the DFT code, 5 runs (132 atoms): 1,601 to 2,344 s each on 16 vCPUs (AMD EPYC 9755, Intel Xeon, Intel Xeon 6975P-C).", "PBEsol search for the perfect crystal's volume, in the DFT code (2 atoms): 5 s on 8 vCPUs (AMD EPYC).", "PBEsol single points on r²SCAN's structures, in the DFT code, 3 runs (132 atoms): 737 to 1,208 s each on 16 vCPUs (AMD EPYC 9755, Intel Xeon, Intel Xeon Platinum 8488C).", "RPBE search for the perfect crystal's volume, in the DFT code (2 atoms): 7 s on 8 vCPUs (AMD EPYC).", "RPBE single points on r²SCAN's structures, in the DFT code, 3 runs (132 atoms): 644 to 1,004 s each on 16 vCPUs (AMD EPYC 9755, Intel Xeon, Intel Xeon 6975P-C)."]}